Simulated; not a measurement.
{"series": "Local modes of an atom on a site of O in α-Al₂O₃", "what_changes": "the atom, with its charge", "about": "These values are gathered from the members' own records, and the series may have further members that aren't given here. A pair of members is compared in the methods that have both. The methods disagree on it if two put it in opposite orders, each by more than any stated margin, and it's otherwise too close to tell if one is within that margin. Signs are counted likewise. A percentage is null where the mean size is within the margin. Agreement between methods doesn't show that they're right.", "quantities": [{"quantity": "the harmonic wavenumber of the highest local vibrational mode of the defect's light atoms and their neighbours, in cm⁻¹", "methods_and_checks": ["Plane-wave PAW DFT in VASP, by finite displacements, in cells of 64 to 224 sites. Each method relaxes the defect itself, on one fixed lattice. A mode counts as local only outside the host's phonon bands, so a defect with none may still vibrate faster than one whose mode lies in a gap between them. Another method's value is for the mode that is highest in r²SCAN, though it may not be that method's own highest. It's r²SCAN's value times their ratio, which may be from a smaller cell or fewer k-points. A small v is a vacancy. For modes of heavier atoms, r²SCAN passed a check against 45 measured lines in semiconductors, with none in an oxide. It found no mode for one. Its harmonic values of the rest were 2.0% off on average and 9% at worst, and its changes between defects in one host were 8% off, with the right sign in 269 of the 270 that were over 3%. HSE06 was about 2% off, and PBEsol and RPBE 3 to 4% too low."], "members": [{"member": "C_O(+2)", "note": "In r²SCAN it lies 4% above the host's phonon bands, but so near them that the longest longitudinal optical waves, which the cell lacks, may reach it. The light atom with the largest share is C (65%), which is nearest to O at 1.54 Å and O at 1.60 Å.", "r²SCAN": 910.0, "HSE06": 942.0, "PBEsol": 904.0, "RPBE": 899.0}, {"member": "C_O(+3)", "note": "In r²SCAN it lies 18% above the host's phonon bands. The light atom with the largest share is C (64%), which is nearest to O at 1.42 Å and O at 1.45 Å.", "r²SCAN": 1035.0, "HSE06": 1092.0, "PBEsol": 1027.0, "RPBE": 1009.0}, {"member": "C_O(-1)", "note": "In r²SCAN it lies 12% above the host's phonon bands. The light atom with the largest share is C (78%), which is nearest to Al at 1.88 Å and Al at 1.88 Å.", "r²SCAN": 983.0, "HSE06": 978.0, "PBEsol": 969.0, "RPBE": 984.0}, {"member": "C_O(-2)", "note": "In r²SCAN it lies 16% above the host's phonon bands. The light atom with the largest share is C (81%), which is nearest to Al at 1.87 Å and Al at 1.89 Å.", "r²SCAN": 1016.0, "HSE06": 1012.0, "PBEsol": 998.0, "RPBE": 1009.0}, {"member": "C_O(0)", "note": "In r²SCAN it lies 4% above the host's phonon bands, but so near them that the longest longitudinal optical waves, which the cell lacks, may reach it. The light atom with the largest share is C (70%), which is nearest to Al at 1.93 Å and Al at 1.93 Å.", "r²SCAN": 910.0, "HSE06": 907.0, "PBEsol": 899.0, "RPBE": 912.0}, {"member": "N_O(+2)", "note": "In r²SCAN no such mode was found."}, {"member": "N_O(+3)", "note": "In r²SCAN it lies 2% above the host's phonon bands, but so near them that the longest longitudinal optical waves, which the cell lacks, may reach it. The light atom with the largest share is N (55%), which is nearest to O at 1.48 Å and O at 1.51 Å. Its form may be metastable in r²SCAN.", "r²SCAN": 891.0, "HSE06": 965.0, "PBEsol": 886.0, "RPBE": 865.0}, {"member": "N_O(-1)", "note": "In r²SCAN it lies 8% above the host's phonon bands. The light atom with the largest share is N (75%), which is nearest to Al at 1.82 Å and Al at 1.82 Å.", "r²SCAN": 950.0, "HSE06": 948.0, "PBEsol": 934.0, "RPBE": 946.0}, {"member": "N_O(0)", "note": "In r²SCAN no such mode was found."}, {"member": "F_O(+1)", "note": "In r²SCAN no such mode was found."}, {"member": "F_O(-1)", "note": "In r²SCAN no such mode was found."}, {"member": "P_O(+1)", "note": "In r²SCAN no such mode was found."}, {"member": "P_O(-1)", "note": "In r²SCAN no such mode was found."}, {"member": "P_O(0)", "note": "In r²SCAN no such mode was found."}, {"member": "S_O(0)", "note": "In r²SCAN no such mode was found."}, {"member": "Cl_O(+1)", "note": "In r²SCAN no such mode was found."}], "agreement": {"margin": 10.0, "all methods": {"on_each_member's_sign": {"agree": 7, "disagree": 0}, "on_each_pair's_order": {"agree": 15, "disagree": 4, "too_close_to_tell": 2}}, "HSE06 against r²SCAN": {"on_each_member's_sign": {"agree": 7, "disagree": 0}, "on_each_pair's_order": {"agree": 16, "disagree": 3, "too_close_to_tell": 2}, "mean_difference": 21.3, "mean_absolute_difference_as_percent_of_the_mean_size": 2.6, "mean_absolute_difference_in_changes_between_members_as_percent_of_their_mean_size": 55.0}, "PBEsol against r²SCAN": {"on_each_member's_sign": {"agree": 7, "disagree": 0}, "on_each_pair's_order": {"agree": 20, "disagree": 0, "too_close_to_tell": 1}, "mean_difference": -11.1, "mean_absolute_difference_as_percent_of_the_mean_size": 1.2, "mean_absolute_difference_in_changes_between_members_as_percent_of_their_mean_size": 9.1}, "RPBE against r²SCAN": {"on_each_member's_sign": {"agree": 7, "disagree": 0}, "on_each_pair's_order": {"agree": 19, "disagree": 0, "too_close_to_tell": 2}, "mean_difference": -10.1, "mean_absolute_difference_as_percent_of_the_mean_size": 1.2, "mean_absolute_difference_in_changes_between_members_as_percent_of_their_mean_size": 20.2}}}]}